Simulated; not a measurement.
{"series": "Ru clusters on bare θ-TaN(0001), ending in Ta", "what_changes": "the number of atoms", "about": "These values are gathered from the members' own records, and the series may have further members that aren't given here. A pair of members is compared in the methods that have both. The methods disagree on it if two put it in opposite orders, each by more than any stated margin, and it's otherwise too close to tell if one is within that margin. Signs are counted likewise. A percentage is null where the mean size is within the margin. Agreement between methods doesn't show that they're right.", "quantities": [{"quantity": "binding of the last atom, against a lone adatom, in eV", "methods_and_checks": ["Slab DFT in our DFT code, on the lowest flat and heaped clusters that a search with learned potentials and DFT found. Each semilocal method relaxed those, and any hybrid's or VASP's values are single points. A positive binding is a gain. One that breaks or much stretches a bond of the slab counts as reacted, and is used only where no other was found, or where most clusters react. A cluster is heaped if an atom sits on top of others, or stands over 1.2 Å above one and clearly further from the slab, so an upright one counts. Any other is called flat, and can be tilted, puckered or even three-dimensional. Either may be a saddle. This method missed our own marks against measurements. In r²SCAN+rVV10, dimers' binding on metals had a median error of 47% (0.09 eV; always guessing the measured median gives 34%), too strong in 6 of 14, with the right sign in 10 of 11 changes over 0.1 eV. Lone atoms' binding, nearly all on metals, had a median error of 26% (0.53 eV; always guessing the measured median gives 15%), too strong in 21 of 26, with the right sign in 48 of 62 changes over 0.1 eV. Whether the flat cluster of six is the lower gave the observed wetting in 50 of 59 pairs, and wrongly said 'wets' in 9 and 'does not wet' in 0, while guessing that metals alone are wetted gets 50. No nitride, silica or passivated face was among these. The search can miss a form's lowest cluster, and the slab, its mesh or a sheet's cell can be too small. A search of twice the effort from another seed, on 25 random pairs whose surface mostly stays intact, ended over 0.1 eV lower for 8 of 129 structures and as much higher for 1 (by at most 1.2 eV, or 11% of that one's binding against free atoms). It found 6 forms that the first hadn't, and missed 3. With a denser mesh (and a metal one layer thicker) or a wider sheet, the binding per atom of 12 clusters of four against free atoms moved by at most 0.09 eV (2%). Heaped less flat moved by at most 0.11 eV (10% of its mean size), but for one case whose new search missed the lowest heap, by 2.0 eV."], "members": [{"member": "2 atoms", "note": "Its own record lists doubts.", "PBEsol": -0.31, "RPBE": -0.46}, {"member": "3 atoms", "note": "Its own record lists doubts.", "PBEsol": -0.2, "RPBE": -0.46}, {"member": "4 atoms", "note": "Its own record lists doubts.", "RPBE": -0.51}, {"member": "5 atoms", "note": "Its own record lists doubts.", "PBEsol": -0.09, "RPBE": -0.42}, {"member": "6 atoms", "note": "Its own record lists doubts.", "PBEsol": 0.08, "r²SCAN+rVV10": 0.0, "RPBE": -0.16}]}, {"quantity": "energy per atom over the bulk metal, in eV", "methods_and_checks": ["Slab DFT in our DFT code, on the lowest flat and heaped clusters that a search with learned potentials and DFT found. Each semilocal method relaxed those, and any hybrid's or VASP's values are single points. A positive binding is a gain. One that breaks or much stretches a bond of the slab counts as reacted, and is used only where no other was found, or where most clusters react. A cluster is heaped if an atom sits on top of others, or stands over 1.2 Å above one and clearly further from the slab, so an upright one counts. Any other is called flat, and can be tilted, puckered or even three-dimensional. Either may be a saddle. This method missed our own marks against measurements. In r²SCAN+rVV10, dimers' binding on metals had a median error of 47% (0.09 eV; always guessing the measured median gives 34%), too strong in 6 of 14, with the right sign in 10 of 11 changes over 0.1 eV. Lone atoms' binding, nearly all on metals, had a median error of 26% (0.53 eV; always guessing the measured median gives 15%), too strong in 21 of 26, with the right sign in 48 of 62 changes over 0.1 eV. Whether the flat cluster of six is the lower gave the observed wetting in 50 of 59 pairs, and wrongly said 'wets' in 9 and 'does not wet' in 0, while guessing that metals alone are wetted gets 50. No nitride, silica or passivated face was among these. The search can miss a form's lowest cluster, and the slab, its mesh or a sheet's cell can be too small. A search of twice the effort from another seed, on 25 random pairs whose surface mostly stays intact, ended over 0.1 eV lower for 8 of 129 structures and as much higher for 1 (by at most 1.2 eV, or 11% of that one's binding against free atoms). It found 6 forms that the first hadn't, and missed 3. With a denser mesh (and a metal one layer thicker) or a wider sheet, the binding per atom of 12 clusters of four against free atoms moved by at most 0.09 eV (2%). Heaped less flat moved by at most 0.11 eV (10% of its mean size), but for one case whose new search missed the lowest heap, by 2.0 eV."], "members": [{"member": "2 atoms", "note": "Its own record lists doubts.", "PBEsol": 0.01, "r²SCAN+rVV10": -0.13, "RPBE": -0.32}, {"member": "3 atoms", "note": "Its own record lists doubts.", "PBEsol": 0.03, "r²SCAN+rVV10": -0.08, "RPBE": -0.24}, {"member": "4 atoms", "note": "Its own record lists doubts.", "PBEsol": 0.07, "r²SCAN+rVV10": -0.03, "RPBE": -0.19}, {"member": "5 atoms", "note": "Its own record lists doubts.", "PBEsol": 0.05, "r²SCAN+rVV10": -0.05}, {"member": "6 atoms", "note": "Its own record lists doubts.", "PBEsol": 0.0, "r²SCAN+rVV10": -0.1, "RPBE": -0.21}]}, {"quantity": "heaped less flat, for the whole cluster (positive if flat is lower), in eV", "methods_and_checks": ["Slab DFT in our DFT code, on the lowest flat and heaped clusters that a search with learned potentials and DFT found. Each semilocal method relaxed those, and any hybrid's or VASP's values are single points. A positive binding is a gain. One that breaks or much stretches a bond of the slab counts as reacted, and is used only where no other was found, or where most clusters react. A cluster is heaped if an atom sits on top of others, or stands over 1.2 Å above one and clearly further from the slab, so an upright one counts. Any other is called flat, and can be tilted, puckered or even three-dimensional. Either may be a saddle. This method missed our own marks against measurements. In r²SCAN+rVV10, dimers' binding on metals had a median error of 47% (0.09 eV; always guessing the measured median gives 34%), too strong in 6 of 14, with the right sign in 10 of 11 changes over 0.1 eV. Lone atoms' binding, nearly all on metals, had a median error of 26% (0.53 eV; always guessing the measured median gives 15%), too strong in 21 of 26, with the right sign in 48 of 62 changes over 0.1 eV. Whether the flat cluster of six is the lower gave the observed wetting in 50 of 59 pairs, and wrongly said 'wets' in 9 and 'does not wet' in 0, while guessing that metals alone are wetted gets 50. No nitride, silica or passivated face was among these. The search can miss a form's lowest cluster, and the slab, its mesh or a sheet's cell can be too small. A search of twice the effort from another seed, on 25 random pairs whose surface mostly stays intact, ended over 0.1 eV lower for 8 of 129 structures and as much higher for 1 (by at most 1.2 eV, or 11% of that one's binding against free atoms). It found 6 forms that the first hadn't, and missed 3. With a denser mesh (and a metal one layer thicker) or a wider sheet, the binding per atom of 12 clusters of four against free atoms moved by at most 0.09 eV (2%). Heaped less flat moved by at most 0.11 eV (10% of its mean size), but for one case whose new search missed the lowest heap, by 2.0 eV."], "members": [{"member": "4 atoms", "note": "Its own record lists doubts.", "PBEsol": 3.19, "r²SCAN+rVV10": 2.96, "RPBE": 3.09}, {"member": "5 atoms", "note": "Its own record lists doubts.", "PBEsol": 3.28, "r²SCAN+rVV10": 3.21, "RPBE": 2.99}, {"member": "6 atoms", "note": "Its own record lists doubts.", "PBEsol": 3.54, "r²SCAN+rVV10": 3.41, "RPBE": 3.23}], "agreement": {"margin": 0.05, "all methods": {"on_each_member's_sign": {"agree": 3, "disagree": 0}, "on_each_pair's_order": {"agree": 2, "disagree": 1}}, "r²SCAN+rVV10 against PBEsol": {"on_each_member's_sign": {"agree": 3, "disagree": 0}, "on_each_pair's_order": {"agree": 3, "disagree": 0}, "mean_difference": -0.143, "mean_absolute_difference_as_percent_of_the_mean_size": 4.3, "mean_absolute_difference_in_changes_between_members_as_percent_of_their_mean_size": 45.7}, "RPBE against PBEsol": {"on_each_member's_sign": {"agree": 3, "disagree": 0}, "on_each_pair's_order": {"agree": 2, "disagree": 1}, "mean_difference": -0.233, "mean_absolute_difference_as_percent_of_the_mean_size": 7.0, "mean_absolute_difference_in_changes_between_members_as_percent_of_their_mean_size": 60.0}}}]}